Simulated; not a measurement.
{"formula": "TiTa2B6", "space_group": "P6/mmm", "property": "plasma frequency and Fermi velocity", "method": {"name": "r²SCAN", "program": "The DFT code and BoltzTraP2 26.3.1", "known_error": "In our tests on 28 metals, its plasma frequencies missed the measured ones by 13% in the median and were mostly too high, most of all in the magnets Fe and FeSn, at 1.7 and 2.6 times the measured."}, "notes": ["BoltzTraP2 interpolated the bands from 3480 irreducible k-points. The sums over the Fermi surface are at 300 K, without spin–orbit coupling. The plasma frequency is Drude's, unscreened. All electrons are taken to have one mean free path λ, which isn't calculated. Correlations that make electrons heavier are left out."], "values": {"plasma_frequency_eV": 7.51, "rms_fermi_velocity_1e5_m_per_s": 8.99, "resistivity_times_mean_free_path_1e-16_ohm_m2": 8.05, "lowest_plasma_frequency_eV": 7.47, "highest_plasma_frequency_eV": 7.57, "resistivity_times_mean_free_path_along_best_axis_1e-16_ohm_m2": 7.82, "resistivity_times_mean_free_path_along_worst_axis_1e-16_ohm_m2": 8.17}, "structure": {"cell": {"a": 5.323, "c": 3.268}, "sites": [["Ti", "1a", 0, 0, 0], ["Ta", "2c", "1/3", "2/3", 0], ["B", "6k", 0.3307, 0, 0.5]], "relaxed_in": "r²SCAN", "starting_structure": "a guess, made by putting other elements into a known structure and scaling its cell"}, "ground_state": {"method": "r²SCAN", "program": "dft", "energy_above_hull_meV_per_atom": 19, "magnetic_order": "none"}, "notes_on_the_results": {"notes": ["The plasma frequency is 7.47 eV in the ab plane and 7.57 along c, with a root mean square of 7.51. On their own k-mesh, these sums have 0.24 states per eV and atom at the Fermi level.", "The resistivity times λ is 8.17 × 10⁻¹⁶ Ω m² in the ab plane and 7.82 along c, with a harmonic mean of 8.05."]}, "run_times": {"this_property": ["r²SCAN single point with band energies, 2 runs (9 atoms, 768 k-points): 7 s (bands at 96 k-points) and 9 s (bands at 220 k-points) on 4 vCPUs (AMD EPYC).", "r²SCAN single point with band energies, 8 runs (9 atoms, 768 k-points): from 6 s (bands at 320 k-points) to 12 s (bands at 1,740 k-points) on 16 vCPUs (AMD EPYC), summing to 66 s.", "BoltzTraP2, band interpolation and Boltzmann transport, 4 runs (9 atoms, 4 bands): from 10 s (495 irreducible k-points) to 28 s (1,344 irreducible k-points) on 4 vCPUs (AMD EPYC), summing to 68 s.", "BoltzTraP2, band interpolation and Boltzmann transport (9 atoms, 4 bands, 3,480 irreducible k-points): 2.4 min on 32 vCPUs (Intel Xeon).", "Together these used 99 vCPU-minutes."]}}